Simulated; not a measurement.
{"series": "The cleavage of wurtzite crystals on (0 1 -1 2)", "what_changes": "the crystal", "about": "These values are gathered from the members' own records, and the series may have further members that aren't given here. A pair of members is compared in the methods that have both. The methods disagree on it if two put it in opposite orders, each by more than any stated margin, and it's otherwise too close to tell if one is within that margin. Signs are counted likewise. A percentage is null where the mean size is within the margin. Agreement between methods doesn't show that they're right.", "quantities": [{"quantity": "the lowest relaxed work of separation, in J/m²", "methods_and_checks": ["The work of separation is the energy to part the crystal at a cut, per unit area, and so is the sum of the two new faces' energies. The rigid one moves the two sides apart with no atom relaxed, and the traction is its slope with the opening. r²SCAN relaxed a member in VASP 6.6.1 (a patched build), and any other functional is a single point on its structures, strained to its own lattice but for HSE06 and r²SCAN+rVV10. On the cases calculated so far, the main method missed its check against published measurements, most of them taken from abstracts or at second hand: Griffith's toughness was off by 31% (0.18 MPa√m) at the median of 37 measured planes of brittle crystals, and too low in 25, and the order was right in 92% of the pairs whose measurements differ by over 30%. The plane of lowest toughness was one that is seen to cleave most readily in 36 of 47 crystals."], "members": [{"member": "AlN", "note": "The narrow slab's relaxation reaches its held middle, whose bonds changed by up to 1.0% and whose forces reach 0.7 eV/Å. So a thicker slab may give a lower work. The cut's two faces differ, and charge or a field can pass between them through so thin a slab. The work may then depend on its thickness. The rigid cut has no gap, as is usual for a polar cut, whose work may be much lower with a stepped cut in a larger cell than was searched. The wider slab's relaxation reaches its held middle, whose bonds changed by up to 0.6% and whose forces reach 0.5 eV/Å. So a thicker slab may give a lower work.", "r2SCAN": 6.36, "PBEsol": 6.01, "r2SCAN+rVV10": 6.77, "HSE06": 6.16}, {"member": "GaN", "note": "The cut's two faces differ, and charge or a field can pass between them through so thin a slab. The work may then depend on its thickness. The rigid cut has no gap, as is usual for a polar cut, whose work may be much lower with a stepped cut in a larger cell than was searched. PBEsol gave no result in the wider cell. Our computing time ended before its runs did. r²SCAN+rVV10 gave no result in the wider cell. Our computing time ended before its runs did. HSE06 gave no result in the wider cell. Our computing time ended before its runs did.", "r2SCAN": 5.38}]}, {"quantity": "the rigid work of separation, in J/m²", "methods_and_checks": ["The work of separation is the energy to part the crystal at a cut, per unit area, and so is the sum of the two new faces' energies. The rigid one moves the two sides apart with no atom relaxed, and the traction is its slope with the opening. r²SCAN relaxed a member in VASP 6.6.1 (a patched build), and any other functional is a single point on its structures, strained to its own lattice but for HSE06 and r²SCAN+rVV10. On the cases calculated so far, the main method missed its check against published measurements, most of them taken from abstracts or at second hand: Griffith's toughness was off by 31% (0.18 MPa√m) at the median of 37 measured planes of brittle crystals, and too low in 25, and the order was right in 92% of the pairs whose measurements differ by over 30%. The plane of lowest toughness was one that is seen to cleave most readily in 36 of 47 crystals."], "members": [{"member": "AlN", "note": "The narrow slab's relaxation reaches its held middle, whose bonds changed by up to 1.0% and whose forces reach 0.7 eV/Å. So a thicker slab may give a lower work. The cut's two faces differ, and charge or a field can pass between them through so thin a slab. The work may then depend on its thickness. The rigid cut has no gap, as is usual for a polar cut, whose work may be much lower with a stepped cut in a larger cell than was searched. The wider slab's relaxation reaches its held middle, whose bonds changed by up to 0.6% and whose forces reach 0.5 eV/Å. So a thicker slab may give a lower work.", "r2SCAN": 9.09, "PBEsol": 8.76, "r2SCAN+rVV10": 9.49}, {"member": "GaN", "note": "The cut's two faces differ, and charge or a field can pass between them through so thin a slab. The work may then depend on its thickness. The rigid cut has no gap, as is usual for a polar cut, whose work may be much lower with a stepped cut in a larger cell than was searched. PBEsol gave no result in the wider cell. Our computing time ended before its runs did. r²SCAN+rVV10 gave no result in the wider cell. Our computing time ended before its runs did. HSE06 gave no result in the wider cell. Our computing time ended before its runs did.", "r2SCAN": 7.01, "PBEsol": 6.94, "r2SCAN+rVV10": 7.45}], "agreement": {"margin": 0.03, "all methods": {"on_each_member's_sign": {"agree": 2, "disagree": 0}, "on_each_pair's_order": {"agree": 1, "disagree": 0}}, "PBEsol against r2SCAN": {"on_each_member's_sign": {"agree": 2, "disagree": 0}, "on_each_pair's_order": {"agree": 1, "disagree": 0}, "mean_difference": -0.2, "mean_absolute_difference_as_percent_of_the_mean_size": 2.5, "mean_absolute_difference_in_changes_between_members_as_percent_of_their_mean_size": 12.5}, "r2SCAN+rVV10 against r2SCAN": {"on_each_member's_sign": {"agree": 2, "disagree": 0}, "on_each_pair's_order": {"agree": 1, "disagree": 0}, "mean_difference": 0.42, "mean_absolute_difference_as_percent_of_the_mean_size": 5.2, "mean_absolute_difference_in_changes_between_members_as_percent_of_their_mean_size": 1.9}}}, {"quantity": "the peak of the rigid traction, in GPa", "methods_and_checks": ["The work of separation is the energy to part the crystal at a cut, per unit area, and so is the sum of the two new faces' energies. The rigid one moves the two sides apart with no atom relaxed, and the traction is its slope with the opening. r²SCAN relaxed a member in VASP 6.6.1 (a patched build), and any other functional is a single point on its structures, strained to its own lattice but for HSE06 and r²SCAN+rVV10. On the cases calculated so far, the main method missed its check against published measurements, most of them taken from abstracts or at second hand: Griffith's toughness was off by 31% (0.18 MPa√m) at the median of 37 measured planes of brittle crystals, and too low in 25, and the order was right in 92% of the pairs whose measurements differ by over 30%. The plane of lowest toughness was one that is seen to cleave most readily in 36 of 47 crystals."], "members": [{"member": "AlN", "note": "The narrow slab's relaxation reaches its held middle, whose bonds changed by up to 1.0% and whose forces reach 0.7 eV/Å. So a thicker slab may give a lower work. The cut's two faces differ, and charge or a field can pass between them through so thin a slab. The work may then depend on its thickness. The rigid cut has no gap, as is usual for a polar cut, whose work may be much lower with a stepped cut in a larger cell than was searched. The wider slab's relaxation reaches its held middle, whose bonds changed by up to 0.6% and whose forces reach 0.5 eV/Å. So a thicker slab may give a lower work.", "r2SCAN": 61.3, "PBEsol": 57.3, "r2SCAN+rVV10": 62.0}, {"member": "GaN", "note": "The cut's two faces differ, and charge or a field can pass between them through so thin a slab. The work may then depend on its thickness. The rigid cut has no gap, as is usual for a polar cut, whose work may be much lower with a stepped cut in a larger cell than was searched. PBEsol gave no result in the wider cell. Our computing time ended before its runs did. r²SCAN+rVV10 gave no result in the wider cell. Our computing time ended before its runs did. HSE06 gave no result in the wider cell. Our computing time ended before its runs did.", "r2SCAN": 53.0, "PBEsol": 50.3, "r2SCAN+rVV10": 54.1}], "agreement": {"margin": 0.3, "all methods": {"on_each_member's_sign": {"agree": 2, "disagree": 0}, "on_each_pair's_order": {"agree": 1, "disagree": 0}}, "PBEsol against r2SCAN": {"on_each_member's_sign": {"agree": 2, "disagree": 0}, "on_each_pair's_order": {"agree": 1, "disagree": 0}, "mean_difference": -3.35, "mean_absolute_difference_as_percent_of_the_mean_size": 5.9, "mean_absolute_difference_in_changes_between_members_as_percent_of_their_mean_size": 15.7}, "r2SCAN+rVV10 against r2SCAN": {"on_each_member's_sign": {"agree": 2, "disagree": 0}, "on_each_pair's_order": {"agree": 1, "disagree": 0}, "mean_difference": 0.9, "mean_absolute_difference_as_percent_of_the_mean_size": 1.6, "mean_absolute_difference_in_changes_between_members_as_percent_of_their_mean_size": 4.8}}}, {"quantity": "Griffith's toughness at its least, in MPa√m", "methods_and_checks": ["The work of separation is the energy to part the crystal at a cut, per unit area, and so is the sum of the two new faces' energies. The rigid one moves the two sides apart with no atom relaxed, and the traction is its slope with the opening. r²SCAN relaxed a member in VASP 6.6.1 (a patched build), and any other functional is a single point on its structures, strained to its own lattice but for HSE06 and r²SCAN+rVV10. On the cases calculated so far, the main method missed its check against published measurements, most of them taken from abstracts or at second hand: Griffith's toughness was off by 31% (0.18 MPa√m) at the median of 37 measured planes of brittle crystals, and too low in 25, and the order was right in 92% of the pairs whose measurements differ by over 30%. The plane of lowest toughness was one that is seen to cleave most readily in 36 of 47 crystals."], "members": [{"member": "AlN", "note": "The narrow slab's relaxation reaches its held middle, whose bonds changed by up to 1.0% and whose forces reach 0.7 eV/Å. So a thicker slab may give a lower work. The cut's two faces differ, and charge or a field can pass between them through so thin a slab. The work may then depend on its thickness. The rigid cut has no gap, as is usual for a polar cut, whose work may be much lower with a stepped cut in a larger cell than was searched. The wider slab's relaxation reaches its held middle, whose bonds changed by up to 0.6% and whose forces reach 0.5 eV/Å. So a thicker slab may give a lower work.", "r2SCAN": 1.48}, {"member": "GaN", "note": "The cut's two faces differ, and charge or a field can pass between them through so thin a slab. The work may then depend on its thickness. The rigid cut has no gap, as is usual for a polar cut, whose work may be much lower with a stepped cut in a larger cell than was searched. PBEsol gave no result in the wider cell. Our computing time ended before its runs did. r²SCAN+rVV10 gave no result in the wider cell. Our computing time ended before its runs did. HSE06 gave no result in the wider cell. Our computing time ended before its runs did.", "r2SCAN": 1.25}]}]}